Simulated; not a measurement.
{"formula": "KSr4Sb3O12", "space_group": "Im-3m", "property": "band gap", "method": {"name": "HSE06, without phonons or spin–orbit coupling, but for the values that name the coupling", "program": "dft", "known_error": "In our tests on crystals other than halides to which it gave 4 to 6 eV, HSE06 missed 14 measured band gaps by 0.4 eV on average, nearly always too narrow, and 28 edges of absorption by as much, either way."}, "notes": ["Whether the gap is direct is left open, since the calculated cell is nearly 4 copies of a smaller one, whose bands it folds together.", "The change that spin–orbit coupling makes to the gap is from HSE06 made self-consistent with it."], "structure": {"cell": {"a": 8.286}, "sites": [["K", "2a", 0, 0, 0], ["Sr", "8c", 0.25, 0.25, 0.25], ["Sb", "6b", 0, 0.5, 0.5], ["O", "12d", 0.25, 0, 0.5], ["O", "12e", 0.2762, 0, 0]], "relaxed_in": "r²SCAN", "starting_structure": "a guess, made by putting other elements into a known structure and scaling its cell"}, "values": {"band_gap_eV": 4.19, "gap_type": null, "least_direct_gap_eV": null, "band_gap_with_spin_orbit_eV": 4.19}, "ground_state": {"method": "r²SCAN", "program": "dft", "energy_above_hull_meV_per_atom": 129, "band_gap_eV": 3.18, "band_gap_with_spin_orbit_eV": 3.18, "magnetic_order": "none"}, "run_times": {"this_property": ["HSE06 single point with band energies, 2 runs (20 atoms, 3×3×3 k-mesh): 11 s (bands at 3 k-points) and 11 s (bands at 1 k-point) on 16 vCPUs (Intel Xeon).", "HSE06+SOC single point with band energies (20 atoms, 3×3×3 k-mesh, bands at 1 k-point): 91 s on 32 vCPUs (Intel Xeon).", "Together these used 54 vCPU-minutes."]}}